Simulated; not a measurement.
{"material": "Aea2 Si₂CN₄(100) on R-3c MgCO₃(10-14)", "family": "junctions of semiconductors and insulators", "design": {"substrate": "MgCO3", "film": "Si2CN4", "fit": 1}, "method": "One abrupt interface between two stoichiometric slabs in vacuum, at 0 K, with the film strained to the substrate. Indices are on the axes of each space group's standard setting. Each crystal was relaxed beforehand in r²SCAN+rVV10 in VASP. The learned potential PET-MAD ranked its faces and endings, and with D3 chose the arrangement, and but for magnetic metals and some other magnets set the film's thinning and inner displacements and each slab's far face, which DFT holds as they are. r²SCAN+rVV10 in our DFT code (PAW, 480 eV, dipole correction) relaxed up to 6 Å on each side of the interface, and the same atoms of each slab alone, for up to three pairs of endings. The values are those of the pair with the highest work of separation less the cost of its two cuts, which is the potential's less what the bare slabs gain in DFT. Band edges are those of the unstrained bulk crystals in HSE06, plus any spin–orbit shift from r²SCAN in VASP, lined up by the atoms' potentials in each slab's middle, and followed to the interface along any field there.", "check_against_measurements": {"summary": "The valence offsets were compared with published measurements on 103 pairs, whatever face was measured, and the conduction offsets on 40, many of them derived from measured gaps. They were 0.91 and 0.93 eV off (root mean square). Half of the valence offsets were within 0.38 eV, but 19 missed by over 1 eV, and the worst by 3.9 eV. Sorted afterwards, those with a face that is said to be made neutral by a partly filled plane, or with a warning of a field, did no better than predicting no change, and those with a gap of over 6 eV were about 1.2 eV off. The work and the dipole are unchecked. About a fifth of the library was added after this comparison: most of its magnets, ordered alloys and semimetals, every crystal of over 24 atoms, and those with Pr, Nd or a noble gas.", "properties": {"valence offset": {"bar": "missed, with a mean error in a change of 0.92 eV, against a bar of 0.35 and 1.76 for predicting no change", "least_change_taken_as_resolved": "0.95 eV"}, "conduction offset": {"bar": "missed, with a mean error in a change of 0.70 eV, against a bar of 0.35 and 1.42 for predicting no change", "least_change_taken_as_resolved": "0.95 eV"}}}, "known_limit": "Our DFT code often warns that a k-mesh, which is shifted off Γ, lacks the crystal's symmetry. For 107 bulk crystals with that warning, the HSE06 gaps were within 0.1 eV of VASP's. Its effect on the slabs is untested.", "warnings": ["Nothing tests how far the two crystals would react in time, or whether this interface could be grown. Other faces, endings or oxygen contents can give very different values."], "substrate": {"formula": "MgCO3", "space_group": "R-3c", "lattice_lengths_A": [4.619, 4.619, 14.78], "face": "(10-14)", "cells_in_the_ending": 1, "outer_planes_before_relaxing": "O₂, Mg₂C₂O₂ at 0.8 Å, O₂ at 1.5 Å, O₂ at 2.7 Å", "on_the_relaxed_bare_face": "each element's outermost atom lies at a depth of 0.0 Å for O, 0.7 Å for C and 0.8 Å for Mg", "hse06_gap_eV": 7.15, "r2scan_rvv10_gap_without_spin_orbit_coupling_eV": 5.78, "spin_orbit_coupling_included": false, "bare_ionisation_energy_eV": 8.6, "bare_electron_affinity_eV": 1.45}, "film": {"formula": "Si2CN4", "space_group": "Aea2", "lattice_lengths_A": [5.447, 13.937, 4.835], "face": "(100)", "cells_in_the_ending": 1, "outer_planes_before_relaxing": "SiN, CN₂ at 0.7 Å, SiN at 1.3 Å, SiN at 2.8 Å", "on_the_relaxed_bare_face": "each element's outermost atom lies at a depth of 0.0 Å for N, 0.6 Å for Si and 0.7 Å for C", "note": "The lattice lengths are the unstrained crystal's, and the bare levels the strained film's.", "hse06_gap_eV": 5.77, "r2scan_rvv10_gap_without_spin_orbit_coupling_eV": 4.9, "spin_orbit_coupling_included": false, "bare_ionisation_energy_eV": 7.74, "bare_electron_affinity_eV": 1.98}, "fit": "2 cells of Si₂CN₄(100) on 2 of MgCO₃(10-14), with [001] along [1-210], in 67.1 Å² and 238 atoms; the film is strained by +4.2% and −4.5% in the plane and −0.5% along its normal", "values": {"valence_offset_eV": 2.35, "conduction_offset_eV": 0.97, "work_of_separation_J_per_m2": 0.83, "shortest_distance_across_A": 1.76, "interface_dipole_eV": 1.49, "alignment": "staggered (type II), with the lower conduction edge in MgCO₃ and the higher valence edge in Si₂CN₄"}, "standard_errors": {}, "definitions": {"valence_offset_eV": "The film's valence edge less the substrate's.", "conduction_offset_eV": "The film's conduction edge less the substrate's.", "work_of_separation_J_per_m2": "The energy to part the interface into two relaxed slabs, with the film still strained.", "shortest_distance_across_A": "The shortest distance between an atom of the substrate and one of the film.", "interface_dipole_eV": "How far joining raises the film's levels against the substrate's, from where a common vacuum level puts them."}, "search": ["the learned potential PET-MAD, with D3's dispersion, relaxed 32 placings, and has a work of separation of 0.85 J/m² for this one", "MgCO₃ ends, before relaxing and in one cell of its face, in O₂, Mg₂C₂O₂ at 0.8 Å, O₂ at 1.5 Å, O₂ at 2.7 Å", "Si₂CN₄ ends, before relaxing and in one cell of its face, in SiN, CN₂ at 0.7 Å, SiN at 1.3 Å, SiN at 2.8 Å"], "other_endings": [], "bonding": "shortest distance across 1.76 Å (Si–O, the film's atom first); contacts within 1.17 times their covalent radii and 0.7 Å of both atoms' shortest: Si–O 3.0 per nm² at 1.76–1.80 Å, N–Mg 3.0 per nm² at 2.03–2.12 Å", "structure": {"cell_A": [[4.619, 0.0, 0.0], [0.0, 14.522, 0.0], [0.0, 0.0, 50.4]], "symbols": "O O Mg Mg C C O O O O O O Mg Mg C C O O O O O O Mg Mg C C O O O O O O Mg Mg C C O O O O O O Mg Mg C C O O O O O O Mg Mg C C O O O O O O Mg Mg C C O O O O O O Mg Mg C C O O O O O O Mg Mg C C O O O O O O Mg Mg C C O O O O O O Mg Mg C C O O O O O O Mg Mg C C O O O O O O Mg Mg C C O O O O O O Mg Mg C C O O O O N Si N C N Si N N Si N C N Si N N Si N C N Si N N Si N C N Si N N Si N C N Si N N Si N C N Si N N Si N C N Si N N Si N C N Si N N Si N C N Si N N Si N C N Si N N Si N C N Si N N Si N C N Si N N Si N C N Si N N Si N C N Si N", "substrate_atoms": 140, "positions_from_the_learned_potential_A": [[1.59, 5.14, 6.8], [3.02, 1.51, 6.8], [4.58, 0.52, 7.64], [0.04, 4.15, 7.64], [2.34, 2.32, 7.48], [2.27, 5.95, 7.48], [1.04, 2.32, 7.42], [3.57, 5.95, 7.42], [2.93, 3.18, 8.27], [1.68, 6.81, 8.27], [3.96, 0.83, 9.56], [0.65, 4.46, 9.56], [2.32, 3.46, 10.26], [2.29, 7.09, 10.26], [0.0, 5.28, 10.29], [4.62, 1.65, 10.29], [3.34, 5.28, 10.26], [1.28, 1.65, 10.26], [0.64, 6.1, 11.04], [3.98, 2.47, 11.04], [1.67, 3.76, 12.25], [2.95, 0.13, 12.25], [4.62, 6.4, 13.01], [4.62, 2.77, 13.01], [2.31, 0.95, 13.01], [2.31, 4.58, 13.01], [1.02, 0.95, 13.01], [3.6, 4.58, 13.01], [2.95, 1.77, 13.76], [1.67, 5.4, 13.76], [3.97, 6.7, 14.96], [0.64, 3.07, 14.96], [2.31, 2.08, 15.72], [2.31, 5.71, 15.72], [4.62, 3.89, 15.72], [4.62, 0.26, 15.72], [3.33, 3.89, 15.72], [1.29, 0.26, 15.72], [0.64, 4.71, 16.48], [3.97, 1.08, 16.48], [1.67, 2.38, 17.68], [2.95, 6.01, 17.68], [4.62, 5.01, 18.43], [4.62, 1.38, 18.43], [2.31, 6.83, 18.43], [2.31, 3.2, 18.43], [1.02, 6.83, 18.43], [3.6, 3.2, 18.43], [2.95, 0.39, 19.19], [1.67, 4.02, 19.19], [4.01, 5.3, 20.42], [0.6, 1.72, 20.42], [2.26, 0.69, 21.09], [2.28, 4.29, 21.19], [4.57, 2.51, 21.2], [0.02, 6.11, 21.17], [3.28, 2.48, 21.19], [1.3, 6.12, 21.23], [0.57, 3.31, 21.99], [3.99, 6.94, 21.91], [1.5, 0.96, 23.05], [2.86, 4.54, 23.16], [4.39, 3.63, 24.07], [4.51, 14.48, 23.74], [2.34, 5.43, 23.96], [2.12, 1.68, 23.87], [1.06, 5.39, 24.16], [3.38, 1.73, 23.91], [3.05, 6.3, 24.51], [1.34, 2.38, 24.72], [1.59, 12.4, 6.8], [3.02, 8.77, 6.8], [4.58, 7.78, 7.64], [0.04, 11.41, 7.64], [2.34, 9.58, 7.48], [2.27, 13.21, 7.48], [1.04, 9.58, 7.42], [3.57, 13.21, 7.42], [2.93, 10.44, 8.27], [1.68, 14.07, 8.27], [3.96, 8.09, 9.56], [0.65, 11.72, 9.56], [2.32, 10.72, 10.26], [2.29, 14.35, 10.26], [0.0, 12.54, 10.29], [4.62, 8.91, 10.29], [3.34, 12.54, 10.26], [1.28, 8.91, 10.26], [0.64, 13.36, 11.04], [3.98, 9.73, 11.04], [1.67, 11.02, 12.25], [2.95, 7.39, 12.25], [4.62, 13.66, 13.01], [4.62, 10.03, 13.01], [2.31, 8.21, 13.01], [2.31, 11.84, 13.01], [1.02, 8.21, 13.01], [3.6, 11.84, 13.01], [2.95, 9.03, 13.76], [1.67, 12.66, 13.76], [3.97, 13.96, 14.96], [0.64, 10.33, 14.96], [2.31, 9.34, 15.72], [2.31, 12.97, 15.72], [4.62, 11.15, 15.72], [4.62, 7.52, 15.72], [3.33, 11.15, 15.72], [1.29, 7.52, 15.72], [0.64, 11.97, 16.48], [3.97, 8.34, 16.48], [1.67, 9.64, 17.68], [2.95, 13.27, 17.68], [4.62, 12.28, 18.43], [4.62, 8.64, 18.43], [2.31, 14.09, 18.43], [2.31, 10.46, 18.43], [1.02, 14.09, 18.43], [3.6, 10.46, 18.43], [2.95, 7.65, 19.19], [1.67, 11.28, 19.19], [3.95, 12.54, 20.38], [0.66, 8.94, 20.45], [2.35, 7.98, 21.17], [2.3, 11.58, 21.16], [0.02, 9.78, 21.18], [4.57, 13.37, 21.12], [3.36, 9.79, 21.16], [1.23, 13.4, 21.15], [0.66, 10.62, 21.91], [3.9, 14.18, 21.86], [1.88, 8.38, 23.33], [2.89, 11.76, 23.26], [0.12, 11.02, 23.86], [0.16, 7.15, 23.79], [2.33, 12.74, 23.92], [2.76, 8.9, 24.08], [1.04, 12.82, 23.87], [3.99, 9.0, 23.72], [3.01, 13.56, 24.58], [2.47, 9.38, 25.24], [3.13, 10.9, 43.6], [1.71, 11.38, 43.0], [1.15, 12.95, 42.91], [1.27, 14.17, 42.88], [3.6, 8.1, 42.82], [3.76, 9.81, 42.5], [0.79, 10.16, 42.21], [3.11, 10.07, 40.87], [1.46, 9.67, 40.68], [1.21, 8.0, 40.34], [3.54, 14.06, 40.22], [3.51, 12.85, 40.12], [3.78, 11.18, 39.73], [0.8, 10.8, 39.54], [3.12, 10.81, 38.18], [1.47, 11.21, 37.99], [1.2, 12.88, 37.66], [1.23, 14.08, 37.5], [3.52, 8.02, 37.35], [3.77, 9.7, 37.02], [0.81, 10.09, 36.85], [3.12, 10.09, 35.46], [1.47, 9.69, 35.29], [1.23, 8.02, 34.96], [3.56, 14.09, 34.79], [3.54, 12.89, 34.64], [3.78, 11.21, 34.31], [0.81, 10.8, 34.13], [3.12, 10.81, 32.76], [1.47, 11.21, 32.58], [1.2, 12.88, 32.24], [1.23, 14.08, 32.09], [3.52, 8.02, 31.93], [3.77, 9.7, 31.61], [0.81, 10.09, 31.43], [3.04, 10.12, 30.08], [1.39, 9.75, 29.84], [1.2, 8.06, 29.5], [3.52, 14.11, 29.46], [3.4, 12.91, 29.39], [3.61, 11.26, 28.95], [0.63, 10.87, 28.72], [2.83, 10.86, 27.46], [1.24, 11.44, 27.17], [1.25, 13.19, 27.12], [1.55, 14.36, 26.98], [4.1, 8.25, 26.9], [3.7, 9.84, 26.41], [0.35, 10.8, 25.88], [0.82, 3.64, 43.6], [4.02, 4.11, 43.0], [3.46, 5.69, 42.91], [3.58, 6.91, 42.88], [1.29, 0.84, 42.82], [1.45, 2.55, 42.5], [3.1, 2.9, 42.21], [0.8, 2.81, 40.87], [3.77, 2.41, 40.68], [3.52, 0.74, 40.34], [1.23, 6.79, 40.22], [1.2, 5.59, 40.12], [1.47, 3.92, 39.73], [3.11, 3.53, 39.54], [0.81, 3.55, 38.18], [3.78, 3.95, 37.99], [3.51, 5.62, 37.66], [3.54, 6.82, 37.5], [1.22, 0.76, 37.35], [1.46, 2.44, 37.02], [3.12, 2.83, 36.85], [0.81, 2.83, 35.46], [3.78, 2.43, 35.29], [3.54, 0.76, 34.96], [1.25, 6.83, 34.79], [1.23, 5.63, 34.64], [1.47, 3.95, 34.31], [3.12, 3.54, 34.13], [0.81, 3.55, 32.76], [3.78, 3.95, 32.58], [3.51, 5.62, 32.24], [3.54, 6.82, 32.09], [1.22, 0.76, 31.93], [1.46, 2.44, 31.61], [3.12, 2.83, 31.43], [0.87, 2.85, 30.05], [3.84, 2.45, 29.89], [3.59, 0.79, 29.54], [1.32, 6.86, 29.49], [1.39, 5.64, 29.49], [1.62, 4.02, 28.99], [3.25, 3.6, 28.77], [1.03, 3.72, 27.4], [4.01, 4.18, 27.3], [3.86, 5.89, 27.34], [3.95, 7.06, 27.11], [1.82, 1.02, 26.86], [1.97, 2.66, 26.37], [3.38, 3.43, 25.95]], "relaxed_positions_A": [[1.59, 5.14, 6.8], [3.02, 1.51, 6.8], [4.58, 0.52, 7.64], [0.04, 4.15, 7.64], [2.34, 2.32, 7.48], [2.27, 5.95, 7.48], [1.04, 2.32, 7.42], [3.57, 5.95, 7.42], [2.93, 3.18, 8.27], [1.68, 6.81, 8.27], [3.96, 0.83, 9.56], [0.65, 4.46, 9.56], [2.32, 3.46, 10.26], [2.29, 7.09, 10.26], [0.0, 5.28, 10.29], [4.62, 1.65, 10.29], [3.34, 5.28, 10.26], [1.28, 1.65, 10.26], [0.64, 6.1, 11.04], [3.98, 2.47, 11.04], [1.67, 3.76, 12.25], [2.95, 0.13, 12.25], [4.62, 6.4, 13.01], [4.62, 2.77, 13.01], [2.31, 0.95, 13.01], [2.31, 4.58, 13.01], [1.02, 0.95, 13.01], [3.6, 4.58, 13.01], [2.95, 1.77, 13.76], [1.67, 5.4, 13.76], [3.97, 6.7, 14.96], [0.64, 3.07, 14.96], [2.31, 2.08, 15.72], [2.31, 5.71, 15.72], [4.62, 3.89, 15.72], [4.62, 0.26, 15.72], [3.33, 3.89, 15.72], [1.29, 0.26, 15.72], [0.64, 4.71, 16.48], [3.97, 1.08, 16.48], [1.67, 2.38, 17.68], [2.95, 6.01, 17.68], [4.62, 5.01, 18.43], [4.62, 1.38, 18.43], [2.31, 6.83, 18.43], [2.31, 3.2, 18.43], [1.02, 6.83, 18.43], [3.6, 3.2, 18.43], [2.95, 0.39, 19.19], [1.67, 4.02, 19.19], [4.0, 5.3, 20.41], [0.6, 1.72, 20.41], [2.26, 0.7, 21.1], [2.28, 4.3, 21.2], [4.57, 2.51, 21.19], [0.02, 6.12, 21.17], [3.29, 2.49, 21.17], [1.31, 6.13, 21.22], [0.57, 3.31, 21.98], [4.0, 6.94, 21.91], [1.49, 0.96, 23.04], [2.85, 4.55, 23.16], [4.38, 3.63, 24.09], [4.5, 14.49, 23.76], [2.33, 5.44, 23.96], [2.12, 1.69, 23.86], [1.04, 5.39, 24.14], [3.37, 1.73, 23.88], [3.04, 6.32, 24.5], [1.35, 2.39, 24.71], [1.59, 12.4, 6.8], [3.02, 8.77, 6.8], [4.58, 7.78, 7.64], [0.04, 11.41, 7.64], [2.34, 9.58, 7.48], [2.27, 13.21, 7.48], [1.04, 9.58, 7.42], [3.57, 13.21, 7.42], [2.93, 10.44, 8.27], [1.68, 14.07, 8.27], [3.96, 8.09, 9.56], [0.65, 11.72, 9.56], [2.32, 10.72, 10.26], [2.29, 14.35, 10.26], [0.0, 12.54, 10.29], [4.62, 8.91, 10.29], [3.34, 12.54, 10.26], [1.28, 8.91, 10.26], [0.64, 13.36, 11.04], [3.98, 9.73, 11.04], [1.67, 11.02, 12.25], [2.95, 7.39, 12.25], [4.62, 13.66, 13.01], [4.62, 10.03, 13.01], [2.31, 8.21, 13.01], [2.31, 11.84, 13.01], [1.02, 8.21, 13.01], [3.6, 11.84, 13.01], [2.95, 9.03, 13.76], [1.67, 12.66, 13.76], [3.97, 13.96, 14.96], [0.64, 10.33, 14.96], [2.31, 9.34, 15.72], [2.31, 12.97, 15.72], [4.62, 11.15, 15.72], [4.62, 7.52, 15.72], [3.33, 11.15, 15.72], [1.29, 7.52, 15.72], [0.64, 11.97, 16.48], [3.97, 8.34, 16.48], [1.67, 9.64, 17.68], [2.95, 13.27, 17.68], [4.62, 12.28, 18.43], [4.62, 8.64, 18.43], [2.31, 14.09, 18.43], [2.31, 10.46, 18.43], [1.02, 14.09, 18.43], [3.6, 10.46, 18.43], [2.95, 7.65, 19.19], [1.67, 11.28, 19.19], [3.96, 12.55, 20.37], [0.66, 8.94, 20.44], [2.35, 7.98, 21.2], [2.31, 11.58, 21.18], [0.02, 9.79, 21.16], [4.58, 13.38, 21.11], [3.35, 9.79, 21.13], [1.24, 13.4, 21.12], [0.66, 10.63, 21.89], [3.9, 14.19, 21.85], [1.86, 8.39, 23.31], [2.89, 11.76, 23.23], [0.11, 11.02, 23.86], [0.16, 7.17, 23.83], [2.32, 12.74, 23.9], [2.76, 8.92, 24.05], [1.03, 12.82, 23.85], [3.98, 9.01, 23.67], [2.99, 13.57, 24.55], [2.48, 9.4, 25.21], [3.12, 10.88, 43.61], [1.7, 11.35, 43.0], [1.15, 12.92, 42.92], [1.26, 14.15, 42.89], [3.6, 8.08, 42.83], [3.75, 9.79, 42.5], [0.79, 10.14, 42.22], [3.11, 10.04, 40.88], [1.46, 9.64, 40.68], [1.21, 7.98, 40.35], [3.54, 14.03, 40.23], [3.51, 12.82, 40.13], [3.77, 11.16, 39.74], [0.8, 10.77, 39.54], [3.11, 10.79, 38.18], [1.46, 11.18, 38.0], [1.2, 12.85, 37.67], [1.22, 14.06, 37.51], [3.52, 7.99, 37.35], [3.77, 9.67, 37.03], [0.8, 10.07, 36.85], [3.12, 10.07, 35.47], [1.47, 9.67, 35.3], [1.22, 8.0, 34.97], [3.56, 14.06, 34.8], [3.54, 12.86, 34.65], [3.78, 11.18, 34.32], [0.81, 10.78, 34.14], [3.11, 10.79, 32.77], [1.46, 11.18, 32.59], [1.2, 12.85, 32.25], [1.22, 14.06, 32.1], [3.52, 7.99, 31.94], [3.77, 9.67, 31.61], [0.8, 10.07, 31.44], [3.04, 10.09, 30.09], [1.39, 9.72, 29.85], [1.18, 8.04, 29.5], [3.51, 14.09, 29.46], [3.4, 12.88, 29.38], [3.61, 11.23, 28.96], [0.63, 10.84, 28.72], [2.83, 10.82, 27.45], [1.24, 11.42, 27.18], [1.28, 13.17, 27.11], [1.56, 14.34, 26.97], [4.14, 8.22, 26.8], [3.72, 9.83, 26.39], [0.36, 10.79, 25.86], [0.81, 3.62, 43.61], [4.01, 4.09, 43.0], [3.46, 5.66, 42.92], [3.57, 6.89, 42.89], [1.29, 0.82, 42.83], [1.44, 2.53, 42.5], [3.1, 2.88, 42.22], [0.8, 2.78, 40.88], [3.77, 2.38, 40.68], [3.51, 0.72, 40.35], [1.23, 6.77, 40.23], [1.2, 5.56, 40.13], [1.46, 3.9, 39.74], [3.11, 3.51, 39.54], [0.8, 3.53, 38.18], [3.77, 3.92, 38.0], [3.51, 5.59, 37.67], [3.53, 6.79, 37.51], [1.21, 0.73, 37.35], [1.46, 2.41, 37.03], [3.11, 2.81, 36.85], [0.81, 2.8, 35.47], [3.78, 2.41, 35.3], [3.53, 0.74, 34.97], [1.25, 6.8, 34.8], [1.23, 5.6, 34.65], [1.47, 3.92, 34.32], [3.12, 3.52, 34.14], [0.8, 3.53, 32.77], [3.77, 3.92, 32.59], [3.51, 5.59, 32.25], [3.53, 6.79, 32.1], [1.21, 0.73, 31.94], [1.46, 2.41, 31.61], [3.11, 2.81, 31.44], [0.87, 2.82, 30.06], [3.84, 2.43, 29.9], [3.58, 0.77, 29.53], [1.3, 6.84, 29.49], [1.37, 5.62, 29.49], [1.61, 3.99, 29.0], [3.25, 3.57, 28.77], [1.01, 3.69, 27.4], [4.0, 4.16, 27.3], [3.85, 5.88, 27.33], [3.96, 7.05, 27.07], [1.83, 1.0, 26.84], [1.96, 2.65, 26.38], [3.36, 3.43, 25.94]], "largest_force_eV_per_A": 0.163}, "run_times": ["structure search with the learned potential PET-MAD and D3 (238 atoms): 933 s on 16 vCPUs (AMD EPYC).", "r²SCAN+rVV10 potentials and edges of a bulk crystal in our DFT code, 2 runs (10 to 14 atoms): 5 s each on 16 vCPUs (AMD EPYC).", "HSE06 band edges of a bulk crystal in our DFT code, 2 runs (10 to 14 atoms): 7 to 16 s each on 16 vCPUs (AMD EPYC).", "r²SCAN+rVV10 relaxation of a slab in our DFT code, 3 runs (98 to 238 atoms): 87 to 1,516 s each on 16 vCPUs (AMD EPYC).", "r²SCAN+rVV10 single point of a slab in our DFT code, 3 runs (98 to 238 atoms): 40 to 257 s each on 16 vCPUs (AMD EPYC)."]}